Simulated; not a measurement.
{"formula": "Ti5GaTe2", "space_group": "I4/mcm", "property": "orbital make-up of the electronic states", "method": {"name": "r²SCAN, with Löwdin's projections of the states", "program": "our DFT code", "known_error": "In our tests on 61 crystals, our DFT code and VASP agreed within 0.05 eV on a centre and 1 point on a share nine times in ten, but another choice of orbitals often changes a share by 10 to 60% of itself, and typically moves a centre by 0.1 eV, or by 0.3 for an early metal's d and 0.7 for a metal's p."}, "notes": ["Our DFT code projects the states on free atoms' orbitals, made orthogonal by Löwdin's method, and our own script averages over energy, so counts and shares are approximate.", "A shell's centre is the mean energy of the middle 80% of its filled states, over all its element's atoms, and its marks are the means around their 10% and 90% points. Its count includes its share of the bonds, so a formally empty shell has one too.", "Energies are from the Fermi level, and states are counted down to −17 eV. A shell may have gaps between its marks, so its centre is a mean and needn't be a level. Weight in a distant band can pull a mark far out, and the centre too.", "Densities of states are of both spins, and are converged to about 5%, except beside narrow peaks and in dips. Those at the Fermi level are averaged over about 0.1 eV, so beside a steep edge they take in its tail.", "The rest of the states lies in shells that aren't named, such as most elements' outer s, or in no orbital, as between the atoms. Most metals' empty p shells aren't projected on, so their neighbours' counts and shares take in part of that weight.", "These states are calculated without spin–orbit coupling, which would split Te 5p."], "caution": "The crystal's structure or ground state is in some doubt; see the notes after the results.", "structure": {"cell": {"a": 10.377, "c": 5.203}, "sites": [["Ti", "4b", 0, 0.5, 0.25], ["Ti", "16k", 0.0735, 0.2157, 0], ["Ga", "4a", 0, 0, 0.25], ["Te", "8h", 0.1639, 0.6639, 0]], "relaxed_in": "r²SCAN", "starting_structure": "a guess, made by putting other elements into another crystal's structure, and relaxing or resizing it with learned potentials"}, "values": {"filled_shells": {"Ti 3d": {"electrons_per_atom": 3.1, "centre_eV": -1.54, "lower_mark_eV": -5.2, "upper_mark_eV": -0.3}, "Ga 4s": {"electrons_per_atom": 1.1, "centre_eV": -7.12, "lower_mark_eV": -9.0, "upper_mark_eV": -3.7}, "Ga 4p": {"electrons_per_atom": 2.7, "centre_eV": -2.95, "lower_mark_eV": -7.0, "upper_mark_eV": -1.2}, "Te 5s": {"electrons_per_atom": 1.6, "centre_eV": -13.31, "lower_mark_eV": -13.9, "upper_mark_eV": -11.4}, "Te 5p": {"electrons_per_atom": 4.3, "centre_eV": -5.22, "lower_mark_eV": -6.7, "upper_mark_eV": -3.6}}, "states_at_the_fermi_level_per_eV_per_atom": 0.85, "mean_states_per_eV_per_atom_in_ranges_from_the_fermi_level": {"−1.5 to 0 eV": 0.98, "−0.3 to 0 eV": 0.77, "0 to 0.3 eV": 0.9, "0 to 1.5 eV": 0.94}, "shares_at_the_fermi_level_percent": {"Ti 3d": 89, "Ga 4p": 2, "Te 5p": 2, "the rest": 7}, "states_at_the_fermi_level_per_eV_per_atom_of_its_element": {"Ti 3d": 1.21, "Ga 4s": 0.004, "Ga 4p": 0.13, "Te 5s": 0.008, "Te 5p": 0.064}}, "ground_state": {"method": "r²SCAN", "program": "our DFT code", "energy_above_hull_meV_per_atom": 20, "magnetic_order": "ferromagnetic", "kind_of_order_is_decided_in_this_method": false}, "notes_on_the_results": {"notes": ["Within 1.5 eV of the Fermi level the density of states, per eV and atom and averaged over about 0.1 eV, is highest (1.54) at −0.95 eV. It stays above half of that from −1.48 to −0.53 eV. Within 1.5 eV of the Fermi level it is lowest (0.56) at +0.40 eV.", "The remaining notes are on the crystal's structure and ground state.", "The magnetic order is undecided, since the lowest states are too close to rank with confidence. DFT often gives a metal weak moments that the real one lacks, so this one's may not be real."]}, "run_times": {"this_property": ["Our DFT code, r²SCAN single point with density of states (16 atoms, 8×8×8 k-mesh, 14×14×14 k-mesh for the density of states, spin-polarised): 3.6 min on 16 vCPUs (Intel Xeon)."]}}